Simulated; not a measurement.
{"material": "P6₃/mmc AuSn(10-11) on I-42d CuAlSe₂(110)", "family": "metals on semiconductors and insulators", "design": {"substrate": "CuAlSe2", "film": "AuSn", "fit": 1}, "method": "One abrupt interface between two stoichiometric slabs in vacuum, at 0 K, with the film strained to the substrate. Indices are on the axes of each space group's standard setting. Each crystal was relaxed beforehand in r²SCAN+rVV10 in VASP. The learned potential PET-MAD ranked its faces and endings, and with D3 chose the arrangement, and but for magnetic metals and some other magnets set the film's thinning and inner displacements and each slab's far face, which DFT holds as they are. r²SCAN+rVV10 in our DFT code (PAW, 480 eV, dipole correction) relaxed up to 6 Å on each side of the interface, and the same atoms of each slab alone, for up to three pairs of endings. The values are those of the pair with the highest work of separation less the cost of its two cuts, which is the potential's less what the bare slabs gain in DFT. Band edges are those of the unstrained bulk crystals in HSE06, plus any spin–orbit shift from r²SCAN in VASP, lined up by the atoms' potentials in each slab's middle, and followed to the interface along any field there.", "check_against_measurements": {"summary": "The barriers were compared with published measurements on 249 pairs, whatever face was measured and with a pair's two barriers related by its measured gap, and were 0.45 eV off for electrons and 0.53 for holes (root mean square), with the largest misses on wide gaps. Their differences between two substrates under one metal beat predicting none, though for electrons only narrowly without the gaps of over 5 eV, but those between two metals on one substrate didn't: they were 0.44 eV off against 0.38, though 70% of those measured at 0.2 eV or more had the right sign. The works were compared with those of 62 pairs, mostly from liquid drops on ceramics or glass and then raised by 28% (the median by which the solid metals' calculated surface energies exceed their liquids' measured surface tensions), and were 0.76 J/m² too high on average, most of all on nitrides, SiC and diamond, and their differences were worse than predicting none (1.04 against 0.54 J/m²). The dipole is unchecked. Where two metals' barriers were calculated to differ by 0.65 eV or more, the measured difference was typically a third of that, so a ranking of metals is the calculation's, and may not hold in real contacts. The 25 electron barriers that were calculated at 0.6 eV or less, with 1.5 eV or more for holes, were 0.5 eV too low on average. About a fifth of the library was added after this comparison: most of its magnets, ordered alloys and semimetals, every crystal of over 24 atoms, and those with Pr, Nd or a noble gas. Eleven electron barriers with those metals, seven of them Cr's, were then 0.77 eV off, or 0.43 without Cr on BN, which was 2.2 eV too low. Three more were stopped unfinished.", "properties": {"electron barrier": {"bar": "missed, with an error in a change of substrate of 0.63 eV, against a bar of 0.40 and 1.31 for predicting no change", "least_change_taken_as_resolved": "0.65 eV"}, "hole barrier": {"bar": "missed, with an error in a change of substrate of 0.80 eV, against a bar of 0.40 and 1.71 for predicting no change", "least_change_taken_as_resolved": "0.8 eV"}}, "failed": {"a barrier's change between two metals on one substrate": "an error of 0.44 eV, against a bar of 0.40 and 0.38 for predicting no change", "work of separation": "an error in a change of 1.04 J/m², against a bar of 0.45 and 0.54 for predicting no change"}}, "known_limit": "Against measurements of liquid metals on crystals with a gap, this method's works of separation did worse than predicting no change. They are those of ideal, clean faces, and can be many times the measured ones, above all on diamond, SiC and nitrides. Our DFT code often warns that a k-mesh, which is shifted off Γ, lacks the crystal's symmetry. For 107 bulk crystals with that warning, the HSE06 gaps were within 0.1 eV of VASP's. Its effect on the slabs is untested.", "warnings": ["Nothing tests how far the two crystals would react in time, or whether this interface could be grown. Other faces, endings or oxygen contents can give very different values."], "substrate": {"formula": "CuAlSe2", "space_group": "I-42d", "lattice_lengths_A": [5.575, 5.575, 11.013], "face": "(110)", "cells_in_the_ending": 1, "outer_planes_before_relaxing": "CuAlSe₂, CuAlSe₂ at 2.0 Å", "on_the_relaxed_bare_face": "each element's outermost atom lies at a depth of 0.0 Å for Se, 1.0 Å for Cu and 1.0 Å for Al", "hse06_gap_eV": 2.31, "r2scan_rvv10_gap_without_spin_orbit_coupling_eV": 1.52, "spin_orbit_coupling_included": true, "bare_ionisation_energy_eV": 5.97, "bare_electron_affinity_eV": 3.66}, "film": {"formula": "AuSn", "space_group": "P6_3/mmc", "lattice_lengths_A": [4.334, 4.334, 5.586], "face": "(10-11)", "cells_in_the_ending": 1, "outer_planes_before_relaxing": "Au, AuSn at 1.4 Å, Sn at 1.8 Å", "on_the_relaxed_bare_face": "each element's outermost atom lies at a depth of 0.0 Å for Au and 1.0 Å for Sn", "note": "The lattice lengths are the unstrained crystal's, and the bare levels the strained film's.", "bare_work_function_eV": 4.63}, "fit": "3 cells of AuSn(10-11) on 2 of CuAlSe₂(110), with [11-2-3] along [1-11], in 86.8 Å² and 144 atoms; the film is strained by +4.2% and −4.8% in the plane and +1.0% along its normal", "values": {"electron_barrier_eV": 1.29, "hole_barrier_eV": 1.02, "work_of_separation_J_per_m2": 0.79, "shortest_distance_across_A": 2.46, "interface_dipole_eV": -0.32}, "standard_errors": {}, "definitions": {"electron_barrier_eV": "The substrate's conduction edge less the Fermi level.", "hole_barrier_eV": "The Fermi level less the substrate's valence edge.", "work_of_separation_J_per_m2": "The energy to part the interface into two relaxed slabs, with the film still strained.", "shortest_distance_across_A": "The shortest distance between an atom of the substrate and one of the film.", "interface_dipole_eV": "How far joining raises the film's levels against the substrate's, from where a common vacuum level puts them."}, "search": ["the learned potential PET-MAD, with D3's dispersion, relaxed 32 placings of 2 pairs of endings, and has a work of separation of 0.79 J/m² for this one", "CuAlSe₂ ends, before relaxing and in one cell of its face, in CuAlSe₂, CuAlSe₂ at 2.0 Å", "AuSn ends, before relaxing and in one cell of its face, in Au, AuSn at 1.4 Å, Sn at 1.8 Å"], "other_endings": ["in the same DFT with AuSn ending in AuSn, Sn at 0.5 Å, Au at 1.8 Å, which ranks 0.16 J/m² behind: electron barrier 1.23 eV, hole barrier 1.08 eV, dipole −0.56 eV and work of separation 0.61 J/m², with a bare work function of 4.34 eV for AuSn and Au–Al nearest across (its joined cell's furthest atom, of Au, moved 0.59 Å)"], "bonding": "shortest distance across 2.46 Å (Au–Al, the film's atom first); contacts within 1.17 times their covalent radii and 0.7 Å of both atoms' shortest: Au–Al 2.3 per nm² at 2.46–2.47 Å, Au–Se 2.3 per nm² at 2.50–2.80 Å, Au–Cu 1.2 per nm² at 2.82 Å", "structure": {"cell_A": [[6.772, 0.0, 0.0], [2.408, 12.822, 0.0], [0.0, 0.0, 48.0]], "symbols": "Se Cu Al Se Se Cu Al Se Se Cu Al Se Se Cu Al Se Se Cu Al Se Se Cu Al Se Se Cu Al Se Se Cu Al Se Se Cu Al Se Se Cu Al Se Se Cu Al Se Se Cu Al Se Se Cu Al Se Se Cu Al Se Se Cu Al Se Se Cu Al Se Se Cu Al Se Se Cu Al Se Se Cu Al Se Se Cu Al Se Se Cu Al Se Se Cu Al Se Se Cu Al Se Se Cu Al Se Sn Au Sn Au Sn Au Sn Au Sn Au Sn Au Sn Au Sn Au Sn Au Sn Au Sn Au Sn Au Sn Au Sn Au Sn Au Sn Au Sn Au Sn Au Sn Au Sn Au Sn Au Sn Au Sn Au Sn Au", "substrate_atoms": 96, "positions_from_the_learned_potential_A": [[3.43, 2.43, 6.5], [5.29, 3.4, 7.51], [3.07, 0.43, 7.54], [5.69, 5.7, 6.9], [2.34, 5.48, 8.83], [2.54, 2.91, 8.64], [9.13, 12.81, 8.85], [6.88, 2.39, 8.9], [5.7, 5.61, 10.83], [5.8, 12.8, 10.76], [5.72, 3.22, 10.81], [3.46, 2.4, 10.84], [6.8, 2.41, 12.78], [6.77, 0.0, 12.79], [2.3, 3.21, 12.79], [2.32, 5.6, 12.8], [3.41, 2.4, 14.76], [5.68, 3.21, 14.76], [3.39, 0.0, 14.76], [5.71, 5.62, 14.77], [2.33, 5.62, 16.73], [2.3, 3.21, 16.73], [6.77, 0.0, 16.73], [6.8, 2.4, 16.74], [5.7, 5.6, 18.7], [3.39, 0.0, 18.71], [5.68, 3.21, 18.71], [3.42, 2.41, 18.71], [6.8, 2.41, 20.67], [6.77, 0.0, 20.68], [2.3, 3.21, 20.68], [2.32, 5.6, 20.68], [3.41, 2.4, 22.64], [5.68, 3.21, 22.65], [3.39, 0.0, 22.65], [5.71, 5.62, 22.66], [2.32, 5.6, 24.59], [2.29, 3.19, 24.61], [0.01, 0.01, 24.62], [6.79, 2.41, 24.64], [5.67, 5.61, 26.62], [3.49, 0.03, 26.5], [5.7, 3.19, 26.65], [3.44, 2.41, 26.57], [6.8, 2.38, 28.62], [6.36, 0.11, 28.05], [2.38, 3.07, 28.65], [2.14, 5.44, 28.41], [8.02, 8.85, 6.5], [3.1, 9.81, 7.51], [7.66, 6.84, 7.54], [3.5, 12.11, 6.9], [6.93, 11.89, 8.83], [7.13, 9.32, 8.64], [4.54, 6.4, 8.85], [4.7, 8.8, 8.9], [3.52, 12.02, 10.83], [1.21, 6.39, 10.76], [3.53, 9.63, 10.81], [8.05, 8.81, 10.84], [4.62, 8.82, 12.78], [4.59, 6.41, 12.79], [6.88, 9.62, 12.79], [6.91, 12.01, 12.8], [8.0, 8.81, 14.76], [3.5, 9.62, 14.76], [7.98, 6.41, 14.76], [3.53, 12.03, 14.77], [6.92, 12.03, 16.73], [6.88, 9.62, 16.73], [4.59, 6.41, 16.73], [4.61, 8.81, 16.74], [3.52, 12.01, 18.7], [7.98, 6.41, 18.71], [3.5, 9.62, 18.71], [8.01, 8.82, 18.71], [4.62, 8.82, 20.67], [4.59, 6.41, 20.68], [6.88, 9.62, 20.68], [6.91, 12.01, 20.68], [8.0, 8.81, 22.64], [3.5, 9.62, 22.65], [7.98, 6.41, 22.65], [3.53, 12.03, 22.66], [6.96, 11.97, 24.56], [6.87, 9.55, 24.63], [4.59, 6.4, 24.63], [4.58, 8.8, 24.64], [3.58, 12.02, 26.56], [7.92, 6.46, 26.5], [3.47, 9.62, 26.6], [7.96, 8.85, 26.65], [4.53, 8.91, 28.61], [4.16, 6.6, 28.23], [6.73, 9.85, 28.46], [6.66, 12.23, 28.7], [6.28, 0.56, 41.5], [4.41, 11.83, 41.17], [2.68, 1.62, 41.19], [8.8, 11.04, 39.83], [4.27, 11.86, 38.33], [2.78, 1.74, 38.21], [5.16, 0.17, 38.12], [0.61, 0.98, 36.64], [2.89, 1.78, 35.21], [5.27, 0.26, 35.01], [3.25, 11.5, 34.94], [5.5, 12.27, 33.48], [5.35, 0.3, 32.09], [3.27, 11.52, 31.97], [1.78, 1.37, 31.8], [7.91, 10.54, 30.52], [4.83, 4.83, 41.5], [7.32, 3.28, 41.17], [1.23, 5.9, 41.19], [4.94, 2.49, 39.83], [7.18, 3.31, 38.33], [1.32, 6.01, 38.21], [3.71, 4.45, 38.12], [5.92, 5.26, 36.64], [1.44, 6.05, 35.24], [3.79, 4.47, 35.08], [6.15, 2.93, 34.91], [1.64, 3.72, 33.46], [3.95, 4.56, 32.16], [6.19, 2.95, 31.94], [7.13, 5.71, 31.88], [3.9, 2.33, 30.44], [3.37, 9.1, 41.5], [5.87, 7.56, 41.17], [6.54, 10.17, 41.19], [3.48, 6.76, 39.83], [5.72, 7.58, 38.33], [6.64, 10.29, 38.21], [2.25, 8.72, 38.12], [4.47, 9.53, 36.64], [6.77, 10.39, 35.27], [2.35, 8.8, 35.06], [4.65, 7.18, 34.99], [6.92, 8.04, 33.63], [2.41, 8.81, 32.15], [4.79, 7.22, 32.08], [5.61, 9.9, 31.87], [2.59, 6.6, 30.58]], "relaxed_positions_A": [[3.43, 2.43, 6.5], [5.29, 3.4, 7.51], [3.07, 0.43, 7.54], [5.69, 5.7, 6.9], [2.34, 5.48, 8.83], [2.54, 2.91, 8.64], [9.13, 12.81, 8.85], [6.88, 2.39, 8.9], [5.7, 5.61, 10.83], [5.8, 12.8, 10.76], [5.72, 3.22, 10.81], [3.46, 2.4, 10.84], [6.8, 2.41, 12.78], [6.77, 0.0, 12.79], [2.3, 3.21, 12.79], [2.32, 5.6, 12.8], [3.41, 2.4, 14.76], [5.68, 3.21, 14.76], [3.39, 0.0, 14.76], [5.71, 5.62, 14.77], [2.33, 5.62, 16.73], [2.3, 3.21, 16.73], [6.77, 0.0, 16.73], [6.8, 2.4, 16.74], [5.7, 5.6, 18.7], [3.39, 0.0, 18.71], [5.68, 3.21, 18.71], [3.42, 2.41, 18.71], [6.8, 2.41, 20.67], [6.77, 0.0, 20.68], [2.3, 3.21, 20.68], [2.32, 5.6, 20.68], [3.41, 2.4, 22.64], [5.68, 3.21, 22.65], [3.39, 0.0, 22.65], [5.71, 5.62, 22.66], [2.32, 5.61, 24.6], [2.28, 3.2, 24.61], [0.01, 0.01, 24.62], [6.79, 2.41, 24.63], [5.68, 5.61, 26.61], [3.46, 0.04, 26.52], [5.7, 3.18, 26.65], [3.43, 2.42, 26.55], [6.78, 2.4, 28.63], [6.32, 0.1, 28.08], [2.37, 3.07, 28.64], [2.14, 5.45, 28.4], [8.02, 8.85, 6.5], [3.1, 9.81, 7.51], [7.66, 6.84, 7.54], [3.5, 12.11, 6.9], [6.93, 11.89, 8.83], [7.13, 9.32, 8.64], [4.54, 6.4, 8.85], [4.7, 8.8, 8.9], [3.52, 12.02, 10.83], [1.21, 6.39, 10.76], [3.53, 9.63, 10.81], [8.05, 8.81, 10.84], [4.62, 8.82, 12.78], [4.59, 6.41, 12.79], [6.88, 9.62, 12.79], [6.91, 12.01, 12.8], [8.0, 8.81, 14.76], [3.5, 9.62, 14.76], [7.98, 6.41, 14.76], [3.53, 12.03, 14.77], [6.92, 12.03, 16.73], [6.88, 9.62, 16.73], [4.59, 6.41, 16.73], [4.61, 8.81, 16.74], [3.52, 12.01, 18.7], [7.98, 6.41, 18.71], [3.5, 9.62, 18.71], [8.01, 8.82, 18.71], [4.62, 8.82, 20.67], [4.59, 6.41, 20.68], [6.88, 9.62, 20.68], [6.91, 12.01, 20.68], [8.0, 8.81, 22.64], [3.5, 9.62, 22.65], [7.98, 6.41, 22.65], [3.53, 12.03, 22.66], [6.94, 11.99, 24.58], [6.86, 9.57, 24.62], [4.59, 6.41, 24.62], [4.58, 8.81, 24.64], [3.55, 12.03, 26.58], [7.92, 6.48, 26.5], [3.48, 9.62, 26.62], [7.97, 8.87, 26.63], [4.55, 8.9, 28.63], [4.17, 6.6, 28.21], [6.75, 9.84, 28.46], [6.61, 12.23, 28.72], [6.3, 0.53, 41.56], [4.43, 11.8, 41.23], [2.7, 1.59, 41.24], [8.82, 11.01, 39.89], [4.29, 11.83, 38.39], [2.8, 1.71, 38.26], [5.18, 0.14, 38.18], [0.63, 0.95, 36.69], [2.9, 1.77, 35.24], [5.3, 0.25, 35.02], [3.28, 11.49, 34.99], [5.52, 12.26, 33.51], [5.32, 0.3, 32.06], [3.22, 11.54, 32.1], [1.77, 1.37, 31.85], [7.95, 10.54, 30.51], [4.85, 4.8, 41.56], [7.34, 3.25, 41.23], [1.25, 5.87, 41.24], [4.96, 2.46, 39.89], [7.2, 3.28, 38.39], [1.34, 5.98, 38.26], [3.73, 4.42, 38.18], [5.94, 5.23, 36.69], [1.47, 6.05, 35.26], [3.83, 4.46, 35.1], [6.19, 2.93, 34.96], [1.65, 3.73, 33.49], [3.92, 4.58, 32.15], [6.14, 2.93, 32.05], [7.13, 5.7, 31.89], [3.88, 2.36, 30.44], [3.39, 9.07, 41.56], [5.88, 7.52, 41.23], [6.56, 10.14, 41.24], [3.5, 6.73, 39.89], [5.74, 7.55, 38.39], [6.66, 10.26, 38.26], [2.27, 8.69, 38.18], [4.49, 9.5, 36.69], [6.8, 10.37, 35.3], [2.42, 8.78, 35.02], [4.71, 7.16, 35.04], [6.95, 8.04, 33.64], [2.44, 8.82, 32.14], [4.76, 7.22, 32.17], [5.61, 9.91, 31.89], [2.62, 6.6, 30.57]], "largest_force_eV_per_A": 0.014}, "run_times": ["structure search with the learned potential PET-MAD and D3 (144 atoms): 314 s on 16 vCPUs (AMD EPYC).", "r²SCAN+rVV10 potentials and edges of a bulk crystal in our DFT code (8 atoms): 7 s on 16 vCPUs (AMD EPYC).", "HSE06 band edges of a bulk crystal in our DFT code (8 atoms): 10 s on 16 vCPUs (AMD EPYC).", "r²SCAN+rVV10 relaxation of a slab in our DFT code, 5 runs (48 to 144 atoms): 62 to 963 s each on 16 vCPUs (AMD EPYC, Intel Xeon).", "r²SCAN+rVV10 single point of a slab in our DFT code, 2 runs (144 atoms): 289 to 390 s each on 60 vCPUs (AMD EPYC, Intel Xeon).", "r²SCAN+rVV10 single point of a slab in our DFT code, 3 runs (48 to 96 atoms): 109 to 251 s each on 16 vCPUs (AMD EPYC, Intel Xeon)."]}